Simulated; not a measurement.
{"formula": "Ba2RuOF6", "space_group": "Cc", "property": "effective masses", "method": {"name": "r²SCAN without spin–orbit coupling or phonons, as the bare bands' conductivity masses, averaged over each edge's carriers at 300 K", "program": "The DFT code and BoltzTraP2 26.3.1", "known_error": "We have no test on the edges of a gap that may lie between d levels, whose masses depend strongly on the functional."}, "notes": ["A carrier's mass is the harmonic mean over directions.", "The distance to the next band is the least at one k-point, among the states within 0.1 eV of the edge.", "Values are capped at 50 mₑ. A heavier mass is only rough, and the interpolation's noise can make it far too light.", "Coordinates of k are in the reciprocal axes of the conventional cell."], "caution": "Some of these results are doubtful; see the notes after them.", "values": {"electron_mass_mₑ": 0.17, "electron_masses_by_direction_mₑ": {"along c": 0.056, "normal to the bc plane": "over 50", "along b": "over 50"}, "electron_density_of_states_mass_mₑ": 6.0, "effective_density_of_conduction_states_at_300_K_per_cm3": 3.7e+20, "conduction_bottom_at": "zone-boundary point k = (0.5, 0.5, −0.5)", "distance_to_the_next_conduction_band_eV": 0.0, "hole_mass_mₑ": 0.17, "hole_masses_by_direction_mₑ": {"along c": 0.058, "normal to the bc plane": "over 50", "along b": "over 50"}, "hole_density_of_states_mass_mₑ": 5.1, "effective_density_of_valence_states_at_300_K_per_cm3": 2.9e+20, "valence_top_at": "near k = (0.38, 0.06, −0.51)", "distance_to_the_next_valence_band_eV": 0.0}, "structure": {"cell": {"a": 11.495, "b": 9.312, "c": 7.135, "beta": 125.66}, "sites": [["Ba", "4a", 0, 0.1204, 0], ["Ba", "4a", 0.2012, 0.3312, 0.6565], ["Ru", "4a", 0.3725, 0.0027, 0.5367], ["O", "4a", 0.3669, 0.0388, 0.7821], ["F", "4a", -0.0027, 0.1537, 0.3674], ["F", "4a", 0.0634, 0.4072, 0.1817], ["F", "4a", 0.1783, 0.09, 0.8711], ["F", "4a", 0.2769, 0.1924, 0.3923], ["F", "4a", 0.3175, 0.4612, 0.0513], ["F", "4a", 0.4708, 0.1799, 0.1883]], "relaxed_in": "r²SCAN", "starting_structure": "a guess, made by putting other elements into another crystal's structure, and relaxing or resizing it with learned potentials"}, "ground_state": {"method": "r²SCAN", "program": "dft", "energy_above_hull_meV_per_atom": 6, "magnetic_order": "none"}, "notes_on_the_results": {"notes": ["The conduction band comes within 0.02 eV of its bottom at a point near k = (0.38, 0.06, −0.51) too.", "Electrons, whose edge lies at the zone-boundary point k = (0.5, 0.5, −0.5): 0.056 mₑ along c, 100 normal to the bc plane and over 250 along b, with a harmonic mean of 0.17. Their band comes within 0.02 eV of that edge at a point near k = (0.38, 0.06, −0.51), where the gap counts as direct. Their density-of-states mass, with all bands and valleys, is 6.01 mₑ. At the edge's own wavevector, the next band lies 0.01 eV higher. Among the states within 0.1 eV of the edge, that vertical distance falls to zero.", "Holes, whose edge lies at a point near k = (0.38, 0.06, −0.51): 0.058 mₑ along c, 87 normal to the bc plane and over 240 along b, with a harmonic mean of 0.17. Their density-of-states mass, with all bands and valleys, is 5.11 mₑ. At the edge's own wavevector, the next band lies 0.04 eV lower. Among the states within 0.1 eV of the edge, that vertical distance falls to zero.", "The gap of these bands, 0.18 eV, is well under HSE06's with spin–orbit coupling, 0.68, but HSE06 can overstate the gaps of such compounds, so either may be the nearer.", "The interpolation failed our checks on a uniform k-mesh of 180 points, so these masses are from one of 480, with any finer points near the band edges.", "A check of the slopes at some points suggests that the interpolation makes the electrons about 10% too heavy.", "A check of the slopes at some points suggests that the interpolation makes the holes about 13% too heavy.", "The remaining notes are on the crystal's structure and ground state.", "In r²SCAN, a gap as narrow as this crystal's is often half the real one, or less."]}, "run_times": {"this_property": ["r²SCAN single point with band energies, 12 runs (20 atoms, 80 k-points): from 19 s (bands at 55 k-points) to 97 s (bands at 756 k-points) on 16 vCPUs (AMD EPYC), summing to 11 min.", "r²SCAN single point with band energies, 2 runs (20 atoms, 80 k-points, bands at 2 k-points): 39 to 40 s each on 4 vCPUs (AMD EPYC).", "BoltzTraP2, band interpolation and Boltzmann transport (20 atoms, 4 bands, 787 irreducible k-points): 34 s on 4 vCPUs (AMD EPYC).", "BoltzTraP2, band interpolation and Boltzmann transport (20 atoms, 4 bands, 2,039 irreducible k-points): 2.4 min on 32 vCPUs (AMD EPYC).", "Together these used 4.3 vCPU-hours."]}}